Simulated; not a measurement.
{"property": "local vibrational modes of a defect", "host": "β-Ga₂O₃", "formula": "Ga2O3", "defect": "Be on a site of Ga paired with Si on a site of Ga", "symbol": "Be_Ga–Si_Ga", "charge": "0", "space_group_of_the_host": "C2/m", "series": ["Local modes of Si on a site of Ga paired with another defect, in β-Ga₂O₃", "Local modes of Be_Ga–Si_Ga in β-Ga₂O₃, by charge", "Local modes of Be_Ga–Si_Ga(0) across hosts"], "method": "Every value is calculated by DFT, and not measured, in the plane-wave PAW program VASP 6.6.1, and is in the meta-GGA r²SCAN unless it's under another method's name. The cell has 80 sites, on the lattice of r²SCAN in our DFT code, with one mean-value k-point, a cutoff of 500 eV and the PAW files Be, Ga_d_GW, O_GW_new and Si. Each run began with a rough one in PBEsol. The form and spin that it starts from were the lowest at this charge in HSE06, in a search of many sites, shapes and spins in our DFT code, on an earlier build, in which this charge is stable for some Fermi levels. That leaves out states whose carrier spreads into the host's bands. Such a search misses a lower form in about 4% of cases. r²SCAN relaxed that start, and moved each light atom (Si#2 and Be#1) by ±0.02 Å along three axes. The other force constants began as the perfect supercell's in r²SCAN, with guessed springs for new bonds. Those that a local mode needs were then calculated, by further moves along it, until at least 95% of it lay along calculated moves. That analysis is by our own code. To compare methods, the screened hybrid HSE06 and the GGAs PBEsol and RPBE were each set to relax the defect in that cell, and to move it there along the highest of those modes, up to three (only the highest of a degenerate set), allowing for a small change in their shape. All keep that one lattice. Each method's own would change its values. There is no dispersion term, spin–orbit coupling, temperature or zero-point expansion of the lattice.", "lab_check": "For modes of heavier atoms, r²SCAN passed a check against 45 measured lines in semiconductors, with none in an oxide. It found no mode for one. Its harmonic values of the rest were 2.0% off on average and 9% at worst, and its changes between defects in one host were 8% off, with the right sign in 269 of the 270 that were over 3%. HSE06 was about 2% off, and PBEsol and RPBE 3 to 4% too low. Over both H and heavier atoms, 45 isotope shifts were 4.6% off. Most of the measured lines were read in abstracts, reviews and tables, and no mode in a gap of the host's bands was among them.", "known_error": "In 95 defects in oxides, nitrides and other crystals with wide gaps, a cell of about twice this size changed local modes by 0.5% on average and 2.6% at most, but for one that relaxed otherwise. A 2×2×2 k-mesh changed those of about 120 defects by 0.2% on average and 3% at most. Harder PAW files at 950 eV changed 115 defects' modes by 0.5% on average and 7% at most. Moving every atom changed three defects' by at most 0.2%. A mode near a band's edge can count as local in one cell and not in another, and one can be missed if it's weakly localised, above all in a gap, or if it lies mostly on a displaced neighbour. Under 1,000 cm⁻¹ HSE06's values, which come from its forces, are now and then rough. ", "definitions": "A local mode here lies outside the perfect crystal's phonon bands (over 1% above their top, or in a gap and 2.5% clear of them), and has at least 30% of its kinetic energy on the light atoms and their neighbours. The defect's other atoms may have modes of their own, which are given apart, and only where they were calculated and lie over 2% above the bands. The point group is that of the atoms within about 3 Å of the defect, to 0.05 Å. Modes that it makes degenerate are given as one, at their mean, since the cell's shape and its k-points can split them, and can lower the point group too. Wavenumbers are harmonic unless they're called anharmonic, and are for each element's commonest isotope. Whether a mode shows in infrared absorption or Raman scattering isn't calculated. A light atom's force constants and own wavenumbers are with every other atom held, along its three principal axes, and aren't lines of a spectrum. Its quartiles are those of the wavenumbers among which its kinetic energy along that axis is shared once all atoms move. Inside the host's bands these are rough, since they rest mostly on the perfect crystal's force constants, and are no sharp lines. A small v is a vacancy.", "structure_in_r²SCAN": {"shape": "One Be lies on a 4-fold site of Ga, with 4 O at 1.66 to 1.78 Å. One Si lies on a 4-fold site of Ga, with 4 O at 1.64 to 1.67 Å. Those two atoms are 2.93 Å apart.", "point_group": "C1", "atoms_Å": {"Be#1": "0.000 0.000 0.000", "Si#2": "0.005 -2.929 0.005", "O#3": "0.850 -1.544 0.248", "O#4": "-0.440 -3.006 -1.585", "O#5": "-0.427 0.002 -1.600", "O#6": "0.929 1.341 0.294", "O#7": "-1.228 -2.980 1.124", "O#8": "0.883 -4.325 0.263", "O#9": "-1.278 0.018 1.228"}, "largest_force_left_eV/Å": 0.009}, "electrons_in_r²SCAN": {"net_spin_μB": 0, "least_gap_within_one_spin_at_the_k_point_eV": 3.81, "energies_of_other_net_spins_above_it_unrelaxed_eV": {"2 μB": 3.88}}, "top_of_the_host's_phonon_bands_in_r²SCAN": "809 cm⁻¹, from the force constants of a perfect cell of 170 sites. Those lack the long-range field of the longest longitudinal optical waves, which may lie higher, or in a gap. Without that field a gap among the optical bands can also close, and a mode in it then isn't listed.", "local_modes": [{"r²SCAN_wavenumber_cm⁻¹": 904, "degeneracy": 1, "lies": "12% above the host's phonon bands", "motion": "It mainly stretches O#3–Si#2.", "shares_of_its_kinetic_energy": {"O#3": 0.41, "Si#2": 0.41, "O#4": 0.05, "O#8": 0.04, "Be#1": 0.02}, "moves_for_a_longest_of_1": {"Be#1": "-0.22 0.17 -0.14", "Si#2": "-0.31 -0.65 -0.22", "O#3": "0.53 0.83 0.16", "O#4": "0.10 0.04 0.32", "O#5": "0.05 -0.01 0.11", "O#6": "0.05 -0.14 0.02", "O#7": "0.07 0.04 -0.02", "O#8": "-0.08 0.31 -0.02", "O#9": "0.08 -0.02 -0.01"}, "changes_of_bonds_with_those_moves": {"Si#2–O#3": 1.74, "Si#2–O#4": -0.67, "Si#2–O#7": -0.17, "Si#2–O#8": -0.65, "Be#1–O#5": -0.31, "Be#1–O#9": -0.13, "Be#1–O#3": -0.18}, "isotopes_in_r²SCAN": [{"change": "³⁰Si in place of ²⁸Si at Si#2", "wavenumber_cm⁻¹": 892, "shift_cm⁻¹": -12.2}, {"change": "¹⁸O in place of ¹⁶O at O#3", "wavenumber_cm⁻¹": 888, "shift_cm⁻¹": -16.8}], "by_method_cm⁻¹": {"r²SCAN": 904, "HSE06": 912, "PBEsol": 882, "RPBE": 892}, "methods'_range_as_%_of_their_mean": 3.4}, {"r²SCAN_wavenumber_cm⁻¹": 875, "degeneracy": 1, "lies": "8% above the host's phonon bands", "shares_of_its_kinetic_energy": {"O#4": 0.37, "Si#2": 0.34, "O#7": 0.1, "O#3": 0.03}, "moves_for_a_longest_of_1": {"Be#1": "-0.07 -0.02 0.10", "Si#2": "-0.12 -0.17 0.70", "O#3": "0.16 0.24 0.01", "O#4": "-0.22 0.00 -0.97", "O#5": "0.01 -0.06 -0.04", "O#7": "0.39 0.01 -0.35", "O#8": "-0.04 0.09 -0.03", "O#9": "0.03 0.04 -0.02"}, "changes_of_bonds_with_those_moves": {"Si#2–O#3": 0.39, "Si#2–O#4": 1.63, "Si#2–O#7": -1.09, "Si#2–O#8": -0.28, "Be#1–O#5": 0.11, "Be#1–O#9": -0.16, "Be#1–O#3": -0.13}, "isotopes_in_r²SCAN": [{"change": "³⁰Si in place of ²⁸Si at Si#2", "wavenumber_cm⁻¹": 865, "shift_cm⁻¹": -9.8}, {"change": "¹⁸O in place of ¹⁶O at O#4", "wavenumber_cm⁻¹": 860, "shift_cm⁻¹": -15.1}], "by_method_cm⁻¹": {"r²SCAN": 875, "HSE06": 883, "PBEsol": 851, "RPBE": 866}, "methods'_range_as_%_of_their_mean": 3.7}, {"r²SCAN_wavenumber_cm⁻¹": 829, "degeneracy": 1, "lies": "3% above the host's phonon bands, but so near them that the longest longitudinal optical waves, which the cell lacks, may reach it", "shares_of_its_kinetic_energy": {"Si#2": 0.31, "O#8": 0.31, "O#7": 0.11, "O#4": 0.03}, "moves_for_a_longest_of_1": {"Be#1": "-0.17 -0.16 -0.10", "Si#2": "-0.66 0.39 -0.06", "O#3": "0.17 0.07 0.05", "O#4": "0.11 -0.04 0.29", "O#5": "0.02 0.07 0.04", "O#7": "0.50 -0.02 -0.35", "O#8": "0.50 -0.85 0.15", "O#9": "0.01 0.10 0.01"}, "changes_of_bonds_with_those_moves": {"Si#2–O#3": 0.17, "Si#2–O#4": -0.52, "Si#2–O#7": -1.04, "Si#2–O#8": 1.68, "Be#1–O#5": -0.19, "Be#1–O#6": 0.28}, "isotopes_in_r²SCAN": [{"change": "³⁰Si in place of ²⁸Si at Si#2", "wavenumber_cm⁻¹": 821, "shift_cm⁻¹": -8.3}, {"change": "¹⁸O in place of ¹⁶O at O#8", "wavenumber_cm⁻¹": 825, "shift_cm⁻¹": -4.7}], "by_method_cm⁻¹": {"r²SCAN": 829, "HSE06": 837, "PBEsol": 807, "RPBE": 818}, "methods'_range_as_%_of_their_mean": 3.6}, {"r²SCAN_wavenumber_cm⁻¹": 820, "degeneracy": 1, "lies": "1% above the host's phonon bands, but so near them that the longest longitudinal optical waves, which the cell lacks, may reach it", "motion": "It's mostly a motion of other atoms, with under a tenth of its kinetic energy on Si#2 and Be#1.", "shares_of_its_kinetic_energy": {"O#7": 0.33, "O#8": 0.23, "O#3": 0.17, "O#4": 0.16, "Be#1": 0.03}, "moves_for_a_longest_of_1": {"Be#1": "-0.08 -0.40 -0.07", "Si#2": "0.09 0.07 -0.12", "O#3": "0.43 0.57 0.12", "O#4": "-0.17 -0.01 -0.68", "O#5": "0.01 0.10 -0.02", "O#6": "0.03 0.06 0.01", "O#7": "-0.79 -0.01 0.61", "O#8": "0.34 -0.74 0.10", "O#9": "-0.04 0.04 0.04"}, "changes_of_bonds_with_those_moves": {"Si#2–O#3": 0.62, "Si#2–O#4": 0.62, "Si#2–O#7": 1.14, "Si#2–O#8": 0.85, "Be#1–O#6": 0.45, "Be#1–O#3": -0.57}}], "light_atoms_in_r²SCAN": [{"atom": "Si#2", "neighbours_Å": {"O#3": 1.64, "O#4": 1.653, "O#7": 1.666, "O#8": 1.669}, "principal_axes": [{"axis": "0.32 0.92 0.23", "force_constant_eV/Å²": 44.4, "own_wavenumber_cm⁻¹": 657, "quartiles_cm⁻¹": [330, 560, 900]}, {"axis": "0.19 0.18 -0.97", "force_constant_eV/Å²": 40.8, "own_wavenumber_cm⁻¹": 630, "quartiles_cm⁻¹": [360, 510, 880]}, {"axis": "0.93 -0.35 0.11", "force_constant_eV/Å²": 35.3, "own_wavenumber_cm⁻¹": 586, "quartiles_cm⁻¹": [290, 470, 830]}]}, {"atom": "Be#1", "neighbours_Å": {"O#5": 1.656, "O#6": 1.658, "O#9": 1.772, "O#3": 1.78}, "principal_axes": [{"axis": "-0.51 -0.72 -0.48", "force_constant_eV/Å²": 13.4, "own_wavenumber_cm⁻¹": 637, "quartiles_cm⁻¹": [540, 670, 720]}, {"axis": "0.17 -0.62 0.76", "force_constant_eV/Å²": 10.8, "own_wavenumber_cm⁻¹": 570, "quartiles_cm⁻¹": [500, 550, 630]}, {"axis": "0.84 -0.31 -0.44", "force_constant_eV/Å²": 7.85, "own_wavenumber_cm⁻¹": 487, "quartiles_cm⁻¹": [420, 480, 520]}]}], "bonds_by_method_Å": {"mean from Si#2 to O#3, O#4, O#7 and O#8": {"r²SCAN": 1.657, "HSE06": 1.654, "PBEsol": 1.666, "RPBE": 1.663}, "mean from Be#1 to O#5 and O#6": {"r²SCAN": 1.657, "HSE06": 1.658, "PBEsol": 1.661, "RPBE": 1.655}}, "host_crystal": {"primitive_cell_Å": ["0.0000 3.0398 0.0000", "-1.3888 0.0000 5.6410", "6.1283 -1.5199 0.0022"], "supercell_matrices": {"80 sites": [[-1, 1, -1], [2, 0, -1], [-3, -1, -1]]}}, "run_times": ["r²SCAN relaxation, force constants and local modes, in VASP, in the small cell (80 atoms): 3,660 s on 16 vCPUs (Intel Xeon).", "HSE06 relaxation and displacements, in VASP, in the small cell (80 atoms): 4,071 s on 32 vCPUs (Intel Xeon).", "PBEsol relaxation and displacements, in VASP, in the small cell (80 atoms): 597 s on 16 vCPUs (Intel Xeon).", "RPBE relaxation and displacements, in VASP, in the small cell (80 atoms): 794 s on 16 vCPUs (AMD EPYC).", "r²SCAN single point at another spin, in VASP, in the small cell (80 atoms): 233 s on 16 vCPUs (AMD EPYC)."]}